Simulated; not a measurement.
{"material": "Pm-3m CsCl(110) on Fd-3m ZnRh₂O₄(110)", "family": "junctions of semiconductors and insulators", "design": {"substrate": "ZnRh2O4", "film": "CsCl", "fit": 1}, "method": "One abrupt interface between two stoichiometric slabs in vacuum, at 0 K, with the film strained to the substrate. Indices are on the axes of each space group's standard setting. Each crystal was relaxed beforehand in r²SCAN+rVV10 in VASP. The learned potential PET-MAD ranked its faces and endings, and with D3 chose the arrangement, and but for magnetic metals and some other magnets set the film's thinning and inner displacements and each slab's far face, which DFT holds as they are. r²SCAN+rVV10 in our DFT code (PAW, 480 eV, dipole correction) relaxed up to 6 Å on each side of the interface, and the same atoms of each slab alone, for up to three pairs of endings. The values are those of the pair with the highest work of separation less the cost of its two cuts, which is the potential's less what the bare slabs gain in DFT. Band edges are those of the unstrained bulk crystals in HSE06, plus any spin–orbit shift from r²SCAN in VASP, lined up by the atoms' potentials in each slab's middle, and followed to the interface along any field there.", "check_against_measurements": {"summary": "The valence offsets were compared with published measurements on 103 pairs, whatever face was measured, and the conduction offsets on 40, many of them derived from measured gaps. They were 0.91 and 0.93 eV off (root mean square). Half of the valence offsets were within 0.38 eV, but 19 missed by over 1 eV, and the worst by 3.9 eV. Sorted afterwards, those with a face that is said to be made neutral by a partly filled plane, or with a warning of a field, did no better than predicting no change, and those with a gap of over 6 eV were about 1.2 eV off. The work and the dipole are unchecked. About a fifth of the library was added after this comparison: most of its magnets, ordered alloys and semimetals, every crystal of over 24 atoms, and those with Pr, Nd or a noble gas.", "properties": {"valence offset": {"bar": "missed, with a mean error in a change of 0.92 eV, against a bar of 0.35 and 1.76 for predicting no change", "least_change_taken_as_resolved": "0.95 eV"}, "conduction offset": {"bar": "missed, with a mean error in a change of 0.70 eV, against a bar of 0.35 and 1.42 for predicting no change", "least_change_taken_as_resolved": "0.95 eV"}}}, "known_limit": "Our DFT code often warns that a k-mesh, which is shifted off Γ, lacks the crystal's symmetry. For 107 bulk crystals with that warning, the HSE06 gaps were within 0.1 eV of VASP's. Its effect on the slabs is untested.", "warnings": ["Nothing tests how far the two crystals would react in time, or whether this interface could be grown. Other faces, endings or oxygen contents can give very different values."], "caution": "Some of these results are doubtful; see the notes after them.", "substrate": {"formula": "ZnRh2O4", "space_group": "Fd-3m", "lattice_lengths_A": [8.506, 8.506, 8.506], "face": "(110)", "cells_in_the_ending": 1, "outer_planes_before_relaxing": "RhO₂, Zn₂Rh₂O₄ at 1.5 Å, Rh₂O₄ at 3.0 Å (the cut goes through a plane of Rh₂O₄, and leaves it partly filled, with RhO₂)", "on_the_relaxed_bare_face": "each element's outermost atom lies at a depth of 0.0 Å for Rh, 0.3 Å for O and 2.0 Å for Zn", "hse06_gap_eV": 2.93, "r2scan_rvv10_gap_without_spin_orbit_coupling_eV": 1.38, "spin_orbit_coupling_included": true, "bare_ionisation_energy_eV": 6.22, "bare_electron_affinity_eV": 3.29}, "film": {"formula": "CsCl", "space_group": "Pm-3m", "lattice_lengths_A": [4.092, 4.092, 4.092], "face": "(110)", "cells_in_the_ending": 1, "outer_planes_before_relaxing": "CsCl, CsCl at 2.9 Å", "on_the_relaxed_bare_face": "each element's outermost atom lies at a depth of 0.0 Å for Cs and 0.0 Å for Cl", "note": "The lattice lengths are the unstrained crystal's, and the bare levels the strained film's.", "hse06_gap_eV": 6.59, "r2scan_rvv10_gap_without_spin_orbit_coupling_eV": 5.82, "spin_orbit_coupling_included": true, "bare_ionisation_energy_eV": 6.55, "bare_electron_affinity_eV": -0.03}, "fit": "2 cells of CsCl(110) on 1 of ZnRh₂O₄(110), with [1-10] along [1-10], in 51.2 Å² and 140 atoms; the film is strained by +3.9% and +3.9% in the plane and −2.8% along its normal", "values": {"valence_offset_eV": -2.33, "conduction_offset_eV": 1.33, "work_of_separation_J_per_m2": 1.17, "shortest_distance_across_A": 2.37, "interface_dipole_eV": -1.99, "alignment": "straddling (type I), with the lower conduction edge in ZnRh₂O₄ and the higher valence edge in ZnRh₂O₄"}, "standard_errors": {}, "definitions": {"valence_offset_eV": "The film's valence edge less the substrate's.", "conduction_offset_eV": "The film's conduction edge less the substrate's.", "work_of_separation_J_per_m2": "The energy to part the interface into two relaxed slabs, with the film still strained.", "shortest_distance_across_A": "The shortest distance between an atom of the substrate and one of the film.", "interface_dipole_eV": "How far joining raises the film's levels against the substrate's, from where a common vacuum level puts them."}, "search": ["the learned potential PET-MAD, with D3's dispersion, relaxed 30 placings of 3 pairs of endings, and has a work of separation of 1.22 J/m² for this one", "ZnRh₂O₄ ends, before relaxing and in one cell of its face, in RhO₂, Zn₂Rh₂O₄ at 1.5 Å, Rh₂O₄ at 3.0 Å (the cut goes through a plane of Rh₂O₄, and leaves it partly filled, with RhO₂)", "CsCl ends, before relaxing and in one cell of its face, in CsCl, CsCl at 2.9 Å"], "other_endings": ["in the same DFT with ZnRh₂O₄ ending in ZnRhO₂, Rh₂O₄ at 1.5 Å (the cut goes through a plane of Zn₂Rh₂O₄, and leaves it partly filled, with ZnRhO₂), which ranks 0.41 J/m² behind: valence offset −1.77 eV, conduction offset +1.88 eV, dipole −1.63 eV and work of separation 0.85 J/m², with a bare ionisation energy of 6.41 eV for ZnRh₂O₄ and Cl–Zn nearest across (its joined cell's furthest atom, of Cs, moved 1.48 Å; less sure, for states deep in a bare slab's gap and a rearranged joined cell)", "in the same DFT with ZnRh₂O₄ ending in RhO₂, Zn₂Rh₂O₄ at 1.6 Å (the cut goes through a plane of Rh₂O₄, and leaves it partly filled, with RhO₂), which ranks 0.47 J/m² behind: valence offset −1.15 eV, conduction offset +2.50 eV, dipole −1.53 eV and work of separation 0.72 J/m², with a bare ionisation energy of 6.93 eV for ZnRh₂O₄ and Cl–Rh nearest across (its joined cell's furthest atom, of Cl, moved 0.60 Å; less sure, for states deep in a bare slab's gap)"], "bonding": "shortest distance across 2.37 Å (Cl–Rh, the film's atom first); contacts within 1.17 times their covalent radii and 0.7 Å of both atoms' shortest: Cl–Rh 3.9 per nm² at 2.37–2.38 Å, Cl–Zn 2.0 per nm² at 2.43 Å, Cs–O 9.8 per nm² at 2.79–3.01 Å", "structure": {"cell_A": [[6.014, 0.0, 0.0], [0.0, 8.506, 0.0], [0.0, 0.0, 57.6]], "symbols": "Rh O O Zn Zn Rh Rh O O O O O O Rh Rh O O Zn Zn Rh Rh O O O O O O Rh Rh O O Zn Zn Rh Rh O O O O O O Rh Rh O O Zn Zn Rh Rh O O O O O O Rh Rh O O Zn Zn Rh Rh O O O O O O Rh Rh O O Zn Zn Rh Rh O O O O O O Rh Rh O O Zn Zn Rh Rh O O O O O O Rh Rh O O Zn Zn Rh Rh O O O O O O Rh Cs Cl Cs Cl Cs Cl Cs Cl Cs Cl Cs Cl Cs Cl Cs Cl Cs Cl Cs Cl Cs Cl Cs Cl Cs Cl Cs Cl", "substrate_atoms": 112, "positions_from_the_learned_potential_A": [[6.01, 3.13, 7.24], [3.01, 1.21, 7.56], [0.0, 1.22, 7.46], [0.0, 6.81, 9.34], [3.01, 4.03, 9.16], [4.48, 1.06, 8.76], [1.53, 1.06, 8.76], [1.36, 3.16, 8.78], [1.63, 7.59, 8.9], [4.65, 3.16, 8.78], [4.39, 7.59, 8.9], [0.0, 1.15, 10.2], [3.01, 0.99, 10.21], [3.01, 7.47, 10.32], [0.0, 3.19, 10.31], [6.01, 5.24, 10.47], [3.01, 5.41, 10.47], [3.01, 2.09, 11.84], [0.0, 0.04, 11.84], [1.5, 5.32, 11.86], [4.51, 5.32, 11.86], [4.41, 7.36, 11.85], [4.64, 3.26, 11.82], [1.61, 7.36, 11.85], [1.38, 3.26, 11.82], [3.01, 5.4, 13.23], [0.0, 5.23, 13.23], [0.0, 3.19, 13.34], [3.01, 7.44, 13.34], [3.01, 0.98, 13.46], [0.0, 1.15, 13.46], [0.0, 6.38, 14.85], [3.01, 4.25, 14.85], [4.51, 1.06, 14.85], [1.5, 1.06, 14.85], [1.39, 3.11, 14.85], [1.62, 7.52, 14.85], [4.63, 3.11, 14.85], [4.39, 7.52, 14.85], [0.0, 1.15, 16.24], [3.01, 0.98, 16.24], [3.01, 7.44, 16.35], [0.0, 3.19, 16.35], [0.0, 5.23, 16.47], [3.01, 5.4, 16.47], [3.01, 2.13, 17.86], [0.0, 0.0, 17.86], [1.5, 5.32, 17.86], [4.51, 5.32, 17.86], [4.39, 7.36, 17.86], [4.63, 3.27, 17.86], [1.62, 7.36, 17.86], [1.39, 3.27, 17.86], [3.01, 5.4, 19.24], [0.0, 5.23, 19.24], [0.0, 3.19, 19.36], [3.01, 7.44, 19.36], [3.01, 0.98, 19.48], [0.0, 1.15, 19.48], [0.0, 6.38, 20.86], [3.01, 4.25, 20.86], [4.51, 1.06, 20.86], [1.5, 1.06, 20.86], [1.39, 3.11, 20.86], [1.62, 7.52, 20.86], [4.63, 3.11, 20.86], [4.39, 7.52, 20.86], [0.0, 1.15, 22.25], [3.01, 0.98, 22.25], [3.01, 7.44, 22.37], [0.0, 3.19, 22.37], [0.0, 5.23, 22.48], [3.01, 5.4, 22.48], [3.01, 2.13, 23.87], [0.0, 0.0, 23.87], [1.5, 5.32, 23.87], [4.51, 5.32, 23.87], [4.39, 7.36, 23.87], [4.63, 3.27, 23.87], [1.62, 7.36, 23.87], [1.39, 3.27, 23.87], [3.01, 5.4, 25.26], [0.0, 5.23, 25.26], [0.0, 3.19, 25.37], [3.01, 7.44, 25.37], [3.01, 0.98, 25.49], [0.0, 1.15, 25.49], [6.01, 6.35, 26.87], [3.01, 4.27, 26.89], [4.51, 1.07, 26.87], [1.51, 1.07, 26.86], [1.4, 3.1, 26.85], [1.62, 7.52, 26.88], [4.62, 3.11, 26.87], [4.39, 7.52, 26.89], [0.0, 1.16, 28.26], [3.01, 0.98, 28.24], [3.0, 7.44, 28.4], [0.01, 3.22, 28.39], [0.0, 5.25, 28.49], [3.01, 5.41, 28.5], [3.06, 2.4, 29.58], [5.98, 8.22, 29.51], [1.5, 5.33, 29.93], [4.52, 5.34, 29.93], [4.32, 7.41, 29.95], [4.67, 3.35, 29.83], [1.64, 7.39, 29.92], [1.43, 3.34, 29.79], [3.0, 5.5, 31.27], [0.01, 5.4, 31.18], [2.98, 7.51, 31.51], [5.06, 5.61, 50.36], [2.05, 7.73, 50.35], [2.06, 5.61, 47.55], [5.05, 7.73, 47.56], [5.06, 5.61, 44.73], [2.05, 7.73, 44.73], [2.05, 5.61, 41.91], [5.06, 7.73, 41.91], [5.06, 5.61, 39.1], [2.05, 7.73, 39.1], [1.97, 5.64, 36.43], [5.03, 7.74, 36.42], [4.78, 5.87, 33.63], [1.68, 7.48, 33.48], [5.06, 1.35, 50.36], [2.05, 3.48, 50.35], [2.06, 1.36, 47.55], [5.05, 3.48, 47.56], [5.06, 1.35, 44.73], [2.05, 3.48, 44.73], [2.05, 1.35, 41.91], [5.06, 3.48, 41.91], [5.06, 1.35, 39.1], [2.05, 3.48, 39.1], [2.15, 1.26, 36.07], [5.11, 3.49, 36.09], [0.24, 2.67, 32.27], [3.26, 1.32, 31.8]], "relaxed_positions_A": [[6.01, 3.13, 7.24], [3.01, 1.21, 7.56], [0.0, 1.22, 7.46], [0.0, 6.81, 9.34], [3.01, 4.03, 9.16], [4.48, 1.06, 8.76], [1.53, 1.06, 8.76], [1.36, 3.16, 8.78], [1.63, 7.59, 8.9], [4.65, 3.16, 8.78], [4.39, 7.59, 8.9], [0.0, 1.15, 10.2], [3.01, 0.99, 10.21], [3.01, 7.47, 10.32], [0.0, 3.19, 10.31], [6.01, 5.24, 10.47], [3.01, 5.41, 10.47], [3.01, 2.09, 11.84], [0.0, 0.04, 11.84], [1.5, 5.32, 11.86], [4.51, 5.32, 11.86], [4.41, 7.36, 11.85], [4.64, 3.26, 11.82], [1.61, 7.36, 11.85], [1.38, 3.26, 11.82], [3.01, 5.4, 13.23], [0.0, 5.23, 13.23], [0.0, 3.19, 13.34], [3.01, 7.44, 13.34], [3.01, 0.98, 13.46], [0.0, 1.15, 13.46], [0.0, 6.38, 14.85], [3.01, 4.25, 14.85], [4.51, 1.06, 14.85], [1.5, 1.06, 14.85], [1.39, 3.11, 14.85], [1.62, 7.52, 14.85], [4.63, 3.11, 14.85], [4.39, 7.52, 14.85], [0.0, 1.15, 16.24], [3.01, 0.98, 16.24], [3.01, 7.44, 16.35], [0.0, 3.19, 16.35], [0.0, 5.23, 16.47], [3.01, 5.4, 16.47], [3.01, 2.13, 17.86], [0.0, 0.0, 17.86], [1.5, 5.32, 17.86], [4.51, 5.32, 17.86], [4.39, 7.36, 17.86], [4.63, 3.27, 17.86], [1.62, 7.36, 17.86], [1.39, 3.27, 17.86], [3.01, 5.4, 19.24], [0.0, 5.23, 19.24], [0.0, 3.19, 19.36], [3.01, 7.44, 19.36], [3.01, 0.98, 19.48], [0.0, 1.15, 19.48], [0.0, 6.38, 20.86], [3.01, 4.25, 20.86], [4.51, 1.06, 20.86], [1.5, 1.06, 20.86], [1.39, 3.11, 20.86], [1.62, 7.52, 20.86], [4.63, 3.11, 20.86], [4.39, 7.52, 20.86], [0.0, 1.15, 22.25], [3.01, 0.98, 22.25], [3.01, 7.44, 22.37], [0.0, 3.19, 22.37], [0.0, 5.23, 22.48], [3.01, 5.4, 22.48], [3.01, 2.13, 23.87], [0.0, 0.0, 23.87], [1.5, 5.32, 23.87], [4.51, 5.32, 23.87], [4.39, 7.36, 23.87], [4.63, 3.27, 23.87], [1.62, 7.36, 23.87], [1.39, 3.27, 23.87], [3.01, 5.4, 25.26], [0.0, 5.23, 25.26], [0.0, 3.19, 25.37], [3.01, 7.44, 25.37], [3.01, 0.98, 25.49], [0.0, 1.15, 25.49], [6.01, 6.36, 26.86], [3.01, 4.27, 26.9], [4.51, 1.07, 26.86], [1.51, 1.07, 26.86], [1.4, 3.11, 26.86], [1.62, 7.52, 26.88], [4.62, 3.11, 26.88], [4.39, 7.52, 26.89], [-0.0, 1.16, 28.25], [3.01, 0.98, 28.24], [3.0, 7.44, 28.4], [0.01, 3.22, 28.4], [-0.0, 5.25, 28.49], [3.01, 5.41, 28.51], [3.05, 2.35, 29.61], [5.99, 8.21, 29.5], [1.49, 5.34, 29.94], [4.52, 5.33, 29.94], [4.33, 7.39, 29.93], [4.64, 3.35, 29.81], [1.62, 7.38, 29.89], [1.44, 3.36, 29.77], [3.0, 5.46, 31.27], [0.01, 5.45, 31.17], [3.06, 7.47, 31.56], [5.08, 5.58, 50.35], [2.07, 7.71, 50.34], [2.08, 5.59, 47.55], [5.07, 7.71, 47.55], [5.08, 5.58, 44.72], [2.07, 7.71, 44.72], [2.07, 5.58, 41.91], [5.08, 7.71, 41.91], [5.08, 5.58, 39.09], [2.07, 7.71, 39.09], [2.0, 5.6, 36.43], [5.07, 7.72, 36.45], [4.81, 5.88, 33.64], [1.73, 7.44, 33.53], [5.08, 1.33, 50.35], [2.07, 3.45, 50.34], [2.08, 1.34, 47.55], [5.07, 3.45, 47.55], [5.08, 1.33, 44.72], [2.07, 3.46, 44.72], [2.07, 1.33, 41.91], [5.08, 3.46, 41.91], [5.08, 1.33, 39.09], [2.07, 3.46, 39.09], [2.16, 1.23, 36.09], [5.14, 3.47, 36.11], [0.21, 2.69, 32.23], [3.24, 1.32, 31.8]], "largest_force_eV_per_A": 0.027}, "notes_on_the_results": {"warnings": ["The slab of ZnRh₂O₄ carries a field, by which its levels are put 0.15 eV higher at the interface than in its middle. The values are less sure for that.", "Alone, the slab of ZnRh₂O₄ has states deep in its gap, as a face that isn't fully reconstructed does. Its bare levels, the dipole and the work may therefore be far from a real surface's, and so may the line-up where the crystals hardly bond.", "The joined cell has next to no gap in r²SCAN, so the offsets depend on how the states there are filled.", "The joined cell has rearranged, moving an atom of Cl in CsCl by 3.0 Å, and another search could end elsewhere.", "The crystals have begun to react or mix, and the values include that. These atoms have lost at least half of their shortest bonds to their own crystal, and are bonded to the other: 1 Cl of CsCl (from Cs to Rh)."]}, "run_times": ["structure search with the learned potential PET-MAD and D3 (140 atoms): 580 s on 16 vCPUs (AMD EPYC).", "r²SCAN+rVV10 potentials and edges of a bulk crystal in our DFT code, 2 runs (2 to 14 atoms): 5 to 10 s each on 16 vCPUs (AMD EPYC).", "HSE06 band edges of a bulk crystal in our DFT code, 2 runs (2 to 14 atoms): 5 to 31 s each on 16 vCPUs (AMD EPYC, Intel Xeon).", "r²SCAN+rVV10 relaxation of a slab in our DFT code, 7 runs (28 to 140 atoms): 25 to 922 s each on 16 vCPUs (AMD EPYC, Intel Xeon).", "r²SCAN+rVV10 single point of a slab in our DFT code, 7 runs (28 to 140 atoms): 30 to 321 s each on 16 vCPUs (AMD EPYC, Intel Xeon)."]}